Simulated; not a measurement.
{"formula": "Sr2PtScO6", "space_group": "C2/m", "property": "phonon spectrum", "method": {"name": "harmonic phonons by finite displacements in r²SCAN", "program": "Our DFT code for the forces and phonopy 4.13 for the dynamical matrices, with our own scripts for the force constants, their interpolation and the sums", "known_error": "In our tests of r²SCAN, 11 of 136 crystals with a measured structure had an imaginary mode, and in 7 crystals whose lowest mode was at 20i to 73i cm⁻¹, VASP's lay within 9 cm⁻¹ of it. Those tests had phonopy's usual interpolation, and not this one, which hasn't been tested against measurement. It's least sure for the softest sound waves, which it can make too stiff or too soft, above all in layers, chains or molecules."}, "notes": ["The force constants are from frozen waves at 6 distinct wavevectors, on a superlattice that is at least 11 Å across. The softest waves were calculated again with more k-points.", "The electrons are smeared by 0.15 eV, which weakens any anomaly that comes from the Fermi surface.", "The zone's boundary is listed only where a wave doubles the cell.", "The k-points can move a metal's low modes far: in our tests a denser mesh raised one by half in one metal, and made a large imaginary one real in another.", "The spectrum is that of this magnetic state, and weak moments that the real metal lacks could hide an instability.", "A negative frequency is an imaginary one.", "Wavevectors q are in the reciprocal axes of the conventional cell.", "The values leave out spin–orbit coupling.", "The remaining notes are on the crystal's structure and ground state.", "Without a U, r²SCAN can turn an insulating oxide or halide with moments into a metal.", "The magnetic orders were compared without spin–orbit coupling, which is strong on Pt, and can change which is lowest.", "r²SCAN can give a metal moments that are too large, or that the real one lacks, and can choose the wrong order."], "caution": "Some of these results are doubtful; see the notes after them.", "values": {"has_imaginary_modes": true, "most_imaginary_frequency_cm-1": -46, "most_imaginary_at": "q = (1, 0, 0)", "highest_frequency_cm-1": 779, "optical_frequencies_at_gamma_cm-1": [57, 63, 121, 127, 129, 132, 136, 147, 180, 276, 290, 298, 299, 302, 321, 341, 349, 355, 364, 366, 376, 609, 612, 621, 627, 629, 779], "frequencies_at_zone_boundary_cm-1": {"q = (1, 0, 0)": [-46, 80, 106, 113, 113, 122, 127, 128, 133, 147, 226, 258, 262, 262, 275, 292, 309, 311, 323, 325, 362, 385, 402, 417, 596, 598, 606, 610, 618, 760], "q = (0, 0, 1/2)": [76, 86, 98, 99, 107, 123, 138, 148, 152, 167, 178, 201, 257, 271, 281, 290, 308, 310, 314, 332, 361, 366, 368, 425, 613, 619, 620, 625, 635, 778], "q = (1/2, 1/2, 1/2)": [78, 93, 97, 98, 106, 108, 124, 126, 149, 154, 246, 252, 260, 272, 276, 286, 295, 300, 318, 337, 369, 372, 400, 421, 598, 609, 609, 612, 617, 759], "q = (1, 0, 1/2)": [78, 89, 93, 111, 111, 115, 132, 136, 156, 173, 179, 203, 257, 269, 284, 285, 308, 310, 328, 329, 352, 359, 373, 426, 610, 620, 621, 623, 635, 778], "q = (1/2, 1/2, 0)": [81, 89, 101, 103, 114, 118, 143, 152, 160, 174, 180, 205, 269, 281, 282, 287, 302, 314, 316, 331, 354, 364, 378, 410, 613, 622, 622, 623, 626, 777]}, "dispersion_cm-1": {"(ζ, 0, 0)": {"ζ = 0": [0, 0, 0, 57, 63, 121, 127, 129, 132, 136, 147, 180, 276, 290, 298, 299, 302, 321, 341, 349, 355, 364, 366, 376, 609, 612, 621, 627, 629, 779], "ζ = 1/2*": [-26, 61, 83, 105, 115, 115, 130, 132, 142, 149, 150, 210, 269, 278, 296, 297, 304, 317, 323, 336, 365, 376, 385, 389, 609, 611, 617, 622, 624, 773], "ζ = 1": [-46, 80, 106, 113, 113, 122, 127, 128, 133, 147, 226, 258, 262, 262, 275, 292, 309, 311, 323, 325, 362, 385, 402, 417, 596, 598, 606, 610, 618, 760]}, "(0, ζ, 0)": {"ζ = 0": [0, 0, 0, 57, 63, 121, 127, 129, 132, 136, 147, 180, 276, 290, 298, 299, 302, 321, 341, 349, 355, 364, 366, 376, 609, 612, 621, 627, 629, 779], "ζ = 1/2*": [77, 83, 102, 111, 116, 116, 127, 156, 157, 158, 184, 210, 271, 278, 290, 294, 300, 311, 311, 339, 360, 365, 393, 398, 613, 613, 619, 620, 624, 771], "ζ = 1": [-46, 80, 106, 113, 113, 122, 127, 128, 133, 147, 226, 258, 262, 262, 275, 292, 309, 311, 323, 325, 362, 385, 402, 417, 596, 598, 606, 610, 618, 760]}, "(0, 0, ζ)": {"ζ = 0": [0, 0, 0, 57, 63, 121, 127, 129, 132, 136, 147, 180, 276, 290, 298, 299, 302, 321, 341, 349, 355, 364, 366, 376, 609, 612, 621, 627, 629, 779], "ζ = 1/4*": [50, 60, 95, 103, 114, 118, 127, 130, 133, 137, 140, 192, 269, 290, 290, 299, 301, 316, 324, 342, 360, 361, 370, 404, 613, 613, 624, 625, 630, 777], "ζ = 1/2": [76, 86, 98, 99, 107, 123, 138, 148, 152, 167, 178, 201, 257, 271, 281, 290, 308, 310, 314, 332, 361, 366, 368, 425, 613, 619, 620, 625, 635, 778]}}, "density_of_states": {"bin_width_cm-1": 40, "percent_of_modes": [0, 3, 16, 13, 5, 3, 7, 14, 10, 6, 4, 0, 0, 0, 0, 16, 0, 0, 0, 3], "percent_imaginary": 0.1}, "mean_frequency_cm-1": null, "zero_point_energy_meV_per_atom": null, "vibrational_entropy_J_per_K_mol_atoms": null, "isochoric_heat_capacity_J_per_K_mol_atoms": null}, "structure": {"cell": {"a": 9.77, "b": 5.634, "c": 5.691, "beta": 125.46}, "sites": [["Sr", "4i", 0.2508, 0, 0.7542], ["Pt", "2a", 0, 0, 0], ["Sc", "2d", 0, 0.5, 0.5], ["O", "4i", 0.2439, 0, 0.2995], ["O", "8j", 0.0294, 0.2448, 0.7857]], "relaxed_in": "r²SCAN", "starting_structure": "a guess, made by putting other elements into another crystal's structure, and relaxing or resizing it with learned potentials"}, "ground_state": {"method": "r²SCAN", "program": "our DFT code", "energy_above_hull_meV_per_atom": 0, "magnetic_order": "ferromagnetic"}, "notes_on_the_results": {"notes": ["For the interpolation, each force constant is shared among its pair's periodic images, with weights that fall as the seventh power of their distance, and the shares are then adjusted to meet Born and Huang's conditions of rotational invariance and zero stress. That leaves the modes at the superlattice's own wavevectors as they were calculated.", "There are imaginary modes at 1 of the 6 wavevectors that were calculated. The lowest calculated mode is 46i cm⁻¹ at the zone-boundary point q = (1, 0, 0). It has 61% of its kinetic energy on O and 39% on Sr. O moves furthest. So in r²SCAN the crystal would distort at 0 K, but that functional can invent such a mode in a magnetic metal. In our test it gave a stable ferromagnet (hcp Co) a mode of about 250i cm⁻¹ in two codes, where PBEsol has a real one at 266 cm⁻¹.", "The sums over the modes don't count as values, since they need every mode to be real. With every imaginary mode taken as a real one of the same size, the sums over the zone give a mean frequency of 311 cm⁻¹, a zero-point energy of 57.8 meV per atom, and at 298 K an entropy of 22.9 and a heat capacity of 20.1 J/(K·mol of atoms). The lowest gap in the spectrum runs from 426 to 596 cm⁻¹.", "It's calculated as a metal, without LO–TO splitting, so if the real crystal has a gap, the top of each band of modes may be too low.", "The forces are those of its calculated ferromagnetic order at 0 K.", "The dispersion's lines are in the reciprocal axes of the conventional cell, and run from Γ up to the wave that doubles the primitive cell. A point with * is interpolated, which is least sure for the lowest branches, and can make a real mode imaginary, or an imaginary one real.", "The remaining notes are on the crystal's structure and ground state.", "Learned potentials relaxed some other structures of this formula and put them higher, and DFT didn't calculate them, so one may still be lower.", "Spin–orbit coupling takes the ground state's largest spin moment from 0.33 to 0.06 μB."]}, "run_times": {"this_property": ["Our DFT code, r²SCAN single point, 97 runs (spin-polarised): from 18 s (10 atoms, 8×8×8 k-mesh) to 3.5 min (20 atoms, 720 k-points) on 16 vCPUs (AMD EPYC), summing to 1.9 h.", "phonopy, phonon spectrum and thermal properties from given force constants (10 atoms): 3 s on 4 vCPUs (AMD EPYC).", "phonopy, phonon spectrum and thermal properties from given force constants (10 atoms): 5 s on 1 vCPU (Intel Xeon).", "phonopy, phonon density of states from given force constants (10 atoms): 2 s on 1 vCPU (Intel Xeon).", "phonopy, phonon dispersion from given force constants (10 atoms): 1 s on 1 vCPU (Intel Xeon).", "Together these used 30 vCPU-hours."]}}